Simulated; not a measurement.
{"formula": "Hf3Ru4Sb", "space_group": "R-3m", "property": "magnetic ground state among collinear orders", "method": {"name": "r²SCAN", "program": "dft", "known_error": "On metals with no moment on V to Ni or in an f shell in our tests, it told rightly whether a magnet has a net moment or is an antiferromagnet in 4 of 7, gave moments to 7 of 18 that have no magnetic order, and made weak magnets' moments several times too large. Its competing phases and elements may have used any of our builds. Put on one zero, their energies agreed within 0.13 meV per atom in nine of ten, but about one magnetic run in fifty ended in another state."}, "notes": ["The moments are spins alone, and a site's is that within a sphere whose radius is about 0.4 of its atom's shortest bond.", "A label such as Hf1 counts that element's sites, in the structure's order.", "The values with spin–orbit coupling rest on a further run, with no atom moved and the spins started along c. All the others leave it out.", "The polarisation is averaged over about 0.1 eV.", "The magnetic orders were compared without spin–orbit coupling, which is strong on Ru, and can change which is lowest."], "caution": "Some of these results are doubtful; see the notes after them.", "structure": {"cell": {"a": 4.548, "c": 22.47}, "sites": [["Hf", "3a", 0, 0, 0], ["Hf", "6c", 0, 0, 0.2487], ["Ru", "6c", 0, 0, 0.1225], ["Ru", "6c", 0, 0, 0.3737], ["Sb", "3b", 0, 0, 0.5]], "relaxed_in": "r²SCAN", "starting_structure": "a guess, made by putting other elements into another crystal's structure, and relaxing or resizing it with learned potentials"}, "values": {"magnetic_order": "ferromagnetic", "kind_of_order_is_decided_in_this_method": true, "net_moment_μB_per_formula_unit": 0.93, "magnetisation_T": 0.081, "site_moments_μB": {"Hf1": -0.05, "Hf2": -0.04, "Ru1": 0.38, "Ru2": 0.22}, "spin_polarisation_at_fermi_level_percent": 90, "with_spin_orbit": {"sizes_of_spin_moments_μB": {"Ru": {"from": 0.21, "to": 0.38}}, "net_spin_moment_μB_per_formula_unit": 0.93}, "without_it_on_the_same_k_points": {"sizes_of_spin_moments_μB": {"Ru": {"from": 0.21, "to": 0.38}}, "net_spin_moment_μB_per_formula_unit": 0.93}, "list_of_orders": [{"order": "parallel spins", "energy_meV_per_magnetic_atom": 0}, {"order": "spins opposed in none of the Ru1–Ru1 pairs at 3.29 Å and all at 5.50 Å (0.3 μB on only half of the Ru)", "energy_meV_per_magnetic_atom": 10.8}, {"order": "spins opposed in 1/3 of the Ru2–Ru2 pairs at 3.19 Å, 1/3 of the Ru1–Ru1 pairs at 3.29 Å, all at 5.50 Å and all of the Ru2–Ru2 pairs at 5.67 Å", "energy_meV_per_magnetic_atom": 11.8}]}, "ground_state": {"method": "r²SCAN", "program": "dft", "energy_above_hull_meV_per_atom": 37}, "notes_on_the_results": {"notes": ["By their coarse meshes of k-points, the list's energies can be several meV off.", "DFT often gives a metal weak moments that the real one lacks, so this one's may not be real.", "This is the lowest state found from 17 collinear starts. The list's distances and energies, per Ru, are from rougher runs with fewer k-points, on the structure relaxed from parallel spins. With the two compared states relaxed and with the full k-points, the best other state (spins opposed in 1/3 of the Ru2–Ru2 pairs at 3.19 Å, 1/3 of Ru1–Ru1 at 3.29 Å, all at 5.50 Å and all of Ru2–Ru2 at 5.67 Å) lies 7.4 meV per Ru higher. The list leaves out further states, from +14.5 up.", "It isn't a half-metal: the minority spin has a gap of 0.66 eV, but the Fermi level lies 0.24 eV above it."]}}